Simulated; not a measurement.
{"material": "R-3m KLaO₂(10-14) on P2₁ HfZrO₄(001) [ferroelectric hafnia (100)]", "family": "junctions of semiconductors and insulators", "design": {"substrate": "HfZrO4 P2_1", "film": "KLaO2", "fit": 1}, "method": "One abrupt interface between two stoichiometric slabs in vacuum, at 0 K, with the film strained to the substrate. Indices are on the axes of each space group's standard setting. Each crystal was relaxed beforehand in r²SCAN+rVV10 in VASP. The learned potential PET-MAD ranked its faces and endings, and with D3 chose the arrangement, and but for magnetic metals and some other magnets set the film's thinning and inner displacements and each slab's far face, which DFT holds as they are. r²SCAN+rVV10 in our DFT code (PAW, 480 eV, dipole correction) relaxed up to 6 Å on each side of the interface, and the same atoms of each slab alone, for up to three pairs of endings. The values are those of the pair with the highest work of separation less the cost of its two cuts, which is the potential's less what the bare slabs gain in DFT. Band edges are those of the unstrained bulk crystals in HSE06, plus any spin–orbit shift from r²SCAN in VASP, lined up by the atoms' potentials in each slab's middle, and followed to the interface along any field there.", "check_against_measurements": {"summary": "The valence offsets were compared with published measurements on 103 pairs, whatever face was measured, and the conduction offsets on 40, many of them derived from measured gaps. They were 0.91 and 0.93 eV off (root mean square). Half of the valence offsets were within 0.38 eV, but 19 missed by over 1 eV, and the worst by 3.9 eV. Sorted afterwards, those with a face that is said to be made neutral by a partly filled plane, or with a warning of a field, did no better than predicting no change, and those with a gap of over 6 eV were about 1.2 eV off. The work and the dipole are unchecked. About a fifth of the library was added after this comparison: most of its magnets, ordered alloys and semimetals, every crystal of over 24 atoms, and those with Pr, Nd or a noble gas.", "properties": {"valence offset": {"bar": "missed, with a mean error in a change of 0.92 eV, against a bar of 0.35 and 1.76 for predicting no change", "least_change_taken_as_resolved": "0.95 eV"}, "conduction offset": {"bar": "missed, with a mean error in a change of 0.70 eV, against a bar of 0.35 and 1.42 for predicting no change", "least_change_taken_as_resolved": "0.95 eV"}}}, "known_limit": "Our DFT code often warns that a k-mesh, which is shifted off Γ, lacks the crystal's symmetry. For 107 bulk crystals with that warning, the HSE06 gaps were within 0.1 eV of VASP's. Its effect on the slabs is untested.", "warnings": ["Under this face, HfZrO₄'s ordered cell has planes with unlike shares of Hf and Zr, where a random alloy's are alike. So its bare levels and the values belong to this ordering and ending, and needn't be the alloy's.", "HfZrO₄ is a small ordered cell, which stands for a crystal whose mixed atoms are usually disordered. Its gap and band edges may differ from a random one's by a few tenths of an eV.", "Nothing tests how far the two crystals would react in time, or whether this interface could be grown. Other faces, endings or oxygen contents can give very different values."], "caution": "Some of these results are doubtful; see the notes after them.", "substrate": {"formula": "HfZrO4", "space_group": "P2_1", "lattice_lengths_A": [5.039, 5.06, 5.247], "face": "(001)", "cells_in_the_ending": 1, "outer_planes_before_relaxing": "O, O at 0.5 Å, Hf at 1.0 Å, Hf at 1.4 Å (the cut goes through a plane of O₂, and leaves it partly filled, with O)", "on_the_relaxed_bare_face": "each element's outermost atom lies at a depth of 0.0 Å for O, 0.9 Å for Hf and 3.5 Å for Zr", "hse06_gap_eV": 5.72, "r2scan_rvv10_gap_without_spin_orbit_coupling_eV": 4.6, "spin_orbit_coupling_included": true, "bare_ionisation_energy_eV": 8.74, "bare_electron_affinity_eV": 3.02}, "film": {"formula": "KLaO2", "space_group": "R-3m", "lattice_lengths_A": [3.703, 3.703, 18.497], "face": "(10-14)", "cells_in_the_ending": 1, "outer_planes_before_relaxing": "KLaO, O at 0.4 Å, KLaO at 2.8 Å", "on_the_relaxed_bare_face": "each element's outermost atom lies at a depth of 0.0 Å for K, 0.1 Å for O and 0.2 Å for La", "note": "The lattice lengths are the unstrained crystal's, and the bare levels the strained film's.", "hse06_gap_eV": 5.13, "r2scan_rvv10_gap_without_spin_orbit_coupling_eV": 4.18, "spin_orbit_coupling_included": true, "bare_ionisation_energy_eV": 4.3, "bare_electron_affinity_eV": -0.82}, "fit": "2 cells of KLaO₂(10-14) on 2 of HfZrO₄(001), with [20-2-1] along [110], in 51.0 Å² and 152 atoms; the film is strained by −3.5% and −4.9% in the plane and +3.7% along its normal", "values": {"valence_offset_eV": 1.11, "conduction_offset_eV": 0.52, "work_of_separation_J_per_m2": 1.42, "shortest_distance_across_A": 2.1, "interface_dipole_eV": -3.33, "alignment": "staggered (type II), with the lower conduction edge in HfZrO₄ and the higher valence edge in KLaO₂"}, "standard_errors": {}, "definitions": {"valence_offset_eV": "The film's valence edge less the substrate's.", "conduction_offset_eV": "The film's conduction edge less the substrate's.", "work_of_separation_J_per_m2": "The energy to part the interface into two relaxed slabs, with the film still strained.", "shortest_distance_across_A": "The shortest distance between an atom of the substrate and one of the film.", "interface_dipole_eV": "How far joining raises the film's levels against the substrate's, from where a common vacuum level puts them."}, "search": ["the learned potential PET-MAD, with D3's dispersion, relaxed 64 placings of 2 pairs of endings, and has a work of separation of 1.50 J/m² for this one", "HfZrO₄ ends, before relaxing and in one cell of its face, in O, O at 0.5 Å, Hf at 1.0 Å, Hf at 1.4 Å (the cut goes through a plane of O₂, and leaves it partly filled, with O)", "KLaO₂ ends, before relaxing and in one cell of its face, in KLaO, O at 0.4 Å, KLaO at 2.8 Å", "HfZrO₄'s indices are on its ordered cell's axes, and its (001) is the (100) face of its parent ferroelectric hafnia"], "other_endings": ["in the same DFT with HfZrO₄ ending in O, O at 0.5 Å, Zr at 1.1 Å, Zr at 1.4 Å (the cut goes through a plane of O₂, and leaves it partly filled, with O), which ranks 0.18 J/m² behind: valence offset +2.01 eV, conduction offset +1.42 eV, dipole −2.23 eV and work of separation 1.20 J/m², with a bare ionisation energy of 8.55 eV for HfZrO₄ and O–Zr nearest across (its joined cell's furthest atom, of O, moved 0.68 Å)"], "bonding": "shortest distance across 2.10 Å (O–Hf, the film's atom first); contacts within 1.17 times their covalent radii and 0.7 Å of both atoms' shortest: O–Hf 3.9 per nm² at 2.10–2.12 Å, La–O 5.9 per nm² at 2.57–2.64 Å, K–O 5.9 per nm² at 2.62–2.82 Å", "structure": {"cell_A": [[5.039, 5.06, 0.0], [-5.039, 5.06, 0.0], [0.0, 0.0, 53.76]], "symbols": "O O Zr Zr O O O O Hf Hf O O O O Zr Zr O O O O Hf Hf O O O O Zr Zr O O O O Hf Hf O O O O Zr Zr O O O O Hf Hf O O O O Zr Zr O O O O Hf Hf O O O O Zr Zr O O O O Hf Hf O O O O Zr Zr O O O O Hf Hf O O O O Zr Zr O O O O Hf Hf O O O K La O O K La O O K La O O K La O O K La O O K La O O K La O O K La O O K La O O K La O O K La O O K La O O K La O O K La O", "substrate_atoms": 96, "positions_from_the_learned_potential_A": [[-0.03, 1.25, 7.18], [2.55, 3.94, 7.35], [-1.22, 7.59, 8.14], [1.22, 5.11, 8.29], [-2.75, 6.67, 8.99], [-0.08, 8.85, 9.26], [-0.12, 6.33, 9.78], [2.31, 4.19, 10.11], [1.2, 2.53, 10.71], [3.86, 5.08, 11.03], [-2.21, 6.81, 11.61], [0.19, 3.79, 12.02], [0.18, 1.27, 12.33], [2.89, 4.36, 12.82], [-1.18, 7.57, 13.35], [1.18, 5.04, 13.68], [-2.9, 6.89, 14.21], [-0.2, 8.84, 14.75], [-0.21, 6.31, 14.92], [2.17, 4.34, 15.45], [1.16, 2.52, 15.97], [3.87, 5.05, 16.31], [-2.18, 6.87, 16.83], [0.2, 3.78, 17.35], [0.19, 1.25, 17.52], [2.9, 4.36, 18.07], [-1.18, 7.57, 18.6], [1.18, 5.04, 18.93], [-2.9, 6.89, 19.46], [-0.2, 8.84, 20.0], [-0.21, 6.31, 20.17], [2.17, 4.34, 20.7], [1.16, 2.52, 21.22], [3.87, 5.05, 21.55], [-2.18, 6.87, 22.08], [0.18, 3.79, 22.56], [0.19, 1.22, 22.89], [2.84, 4.33, 23.3], [-1.27, 7.63, 23.85], [1.14, 5.02, 24.21], [-2.74, 6.63, 24.77], [-0.01, 8.66, 25.19], [-0.0, 6.07, 25.94], [2.4, 4.04, 25.81], [1.25, 2.49, 26.46], [3.87, 4.87, 26.78], [-2.42, 6.68, 27.56], [0.19, 3.56, 27.72], [-0.03, 6.31, 7.18], [-2.49, 3.94, 7.35], [-1.22, 2.53, 8.14], [-3.82, 5.11, 8.29], [2.29, 6.67, 8.99], [-0.08, 3.79, 9.26], [-0.12, 1.27, 9.78], [-2.73, 4.19, 10.11], [1.2, 7.59, 10.71], [-1.18, 5.08, 11.03], [2.83, 6.81, 11.61], [0.19, 8.85, 12.02], [0.18, 6.33, 12.33], [-2.15, 4.36, 12.82], [-1.18, 2.51, 13.35], [-3.86, 5.04, 13.68], [2.14, 6.89, 14.21], [-0.2, 3.78, 14.75], [-0.21, 1.25, 14.92], [-2.87, 4.34, 15.45], [1.16, 7.58, 15.97], [-1.17, 5.05, 16.31], [2.86, 6.87, 16.83], [0.2, 8.84, 17.35], [0.19, 6.31, 17.52], [-2.14, 4.36, 18.07], [-1.18, 2.51, 18.6], [-3.86, 5.04, 18.93], [2.14, 6.89, 19.46], [-0.2, 3.78, 20.0], [-0.21, 1.25, 20.17], [-2.87, 4.34, 20.7], [1.16, 7.58, 21.22], [-1.17, 5.05, 21.55], [2.86, 6.87, 22.08], [0.18, 8.84, 22.59], [0.14, 6.32, 22.93], [-2.18, 4.26, 23.34], [-1.2, 2.49, 23.85], [-3.84, 4.96, 24.19], [2.26, 6.75, 24.86], [-0.03, 3.61, 25.08], [-0.08, 1.08, 25.7], [-2.68, 4.11, 26.21], [1.3, 7.5, 26.63], [-1.21, 5.01, 27.2], [2.59, 6.24, 27.62], [-0.03, 8.64, 27.8], [0.72, 1.84, 46.39], [0.88, 4.54, 46.58], [-1.58, 2.07, 46.3], [3.55, 4.7, 46.07], [-4.26, 4.44, 43.93], [0.93, 2.06, 43.61], [3.42, 4.57, 43.66], [1.07, 4.74, 43.33], [3.37, 4.51, 41.14], [-1.53, 2.13, 40.89], [0.99, 4.66, 40.89], [1.13, 2.28, 40.63], [-1.64, 7.08, 38.41], [3.55, 4.69, 38.15], [1.02, 2.16, 38.15], [-1.35, 2.31, 37.9], [0.92, 2.05, 35.68], [1.06, 4.72, 35.42], [-1.46, 2.2, 35.42], [3.72, 4.88, 35.16], [-4.04, 4.69, 33.02], [1.17, 2.31, 32.75], [3.66, 4.82, 32.64], [1.29, 4.99, 32.35], [3.6, 4.79, 30.25], [-3.83, 4.99, 29.84], [-1.32, 7.5, 29.85], [1.47, 2.61, 30.24], [-1.8, 4.37, 46.39], [-1.63, 7.07, 46.58], [-4.1, 4.6, 46.3], [1.03, 7.23, 46.07], [-1.74, 1.91, 43.93], [-1.59, 4.59, 43.61], [0.9, 7.1, 43.66], [-1.45, 7.27, 43.33], [0.85, 7.04, 41.14], [-4.05, 4.66, 40.89], [-1.53, 7.19, 40.89], [-1.39, 4.81, 40.63], [0.88, 4.55, 38.41], [1.03, 7.22, 38.15], [-1.5, 4.69, 38.15], [-3.87, 4.84, 37.9], [-1.6, 4.58, 35.68], [-1.46, 7.25, 35.42], [-3.98, 4.73, 35.42], [1.2, 7.41, 35.16], [-1.5, 2.15, 33.03], [-1.38, 4.83, 32.69], [1.15, 7.35, 32.63], [-1.2, 7.51, 32.38], [1.05, 7.22, 30.31], [-1.23, 2.37, 29.8], [1.27, 4.85, 29.87], [-1.16, 5.12, 29.23]], "relaxed_positions_A": [[-0.03, 1.25, 7.18], [2.55, 3.94, 7.35], [-1.22, 7.59, 8.14], [1.22, 5.11, 8.29], [-2.75, 6.67, 8.99], [-0.08, 8.85, 9.26], [-0.12, 6.33, 9.78], [2.31, 4.19, 10.11], [1.2, 2.53, 10.71], [3.86, 5.08, 11.03], [-2.21, 6.81, 11.61], [0.19, 3.79, 12.02], [0.18, 1.27, 12.33], [2.89, 4.36, 12.82], [-1.18, 7.57, 13.35], [1.18, 5.04, 13.68], [-2.9, 6.89, 14.21], [-0.2, 8.84, 14.75], [-0.21, 6.31, 14.92], [2.17, 4.34, 15.45], [1.16, 2.52, 15.97], [3.87, 5.05, 16.31], [-2.18, 6.87, 16.83], [0.2, 3.78, 17.35], [0.19, 1.25, 17.52], [2.9, 4.36, 18.07], [-1.18, 7.57, 18.6], [1.18, 5.04, 18.93], [-2.9, 6.89, 19.46], [-0.2, 8.84, 20.0], [-0.21, 6.31, 20.17], [2.17, 4.34, 20.7], [1.16, 2.52, 21.22], [3.87, 5.05, 21.55], [-2.18, 6.87, 22.08], [0.18, 3.79, 22.54], [0.17, 1.23, 22.92], [2.86, 4.3, 23.3], [-1.21, 7.61, 23.85], [1.2, 5.0, 24.24], [-2.76, 6.72, 24.77], [0.04, 8.62, 25.1], [-0.0, 6.05, 25.87], [2.44, 4.13, 25.97], [1.3, 2.49, 26.5], [3.8, 4.92, 27.16], [-2.33, 6.66, 27.55], [0.24, 3.62, 27.74], [-0.03, 6.31, 7.18], [-2.49, 3.94, 7.35], [-1.22, 2.53, 8.14], [-3.82, 5.11, 8.29], [2.29, 6.67, 8.99], [-0.08, 3.79, 9.26], [-0.12, 1.27, 9.78], [-2.73, 4.19, 10.11], [1.2, 7.59, 10.71], [-1.18, 5.08, 11.03], [2.83, 6.81, 11.61], [0.19, 8.85, 12.02], [0.18, 6.33, 12.33], [-2.15, 4.36, 12.82], [-1.18, 2.51, 13.35], [-3.86, 5.04, 13.68], [2.14, 6.89, 14.21], [-0.2, 3.78, 14.75], [-0.21, 1.25, 14.92], [-2.87, 4.34, 15.45], [1.16, 7.58, 15.97], [-1.17, 5.05, 16.31], [2.86, 6.87, 16.83], [0.2, 8.84, 17.35], [0.19, 6.31, 17.52], [-2.14, 4.36, 18.07], [-1.18, 2.51, 18.6], [-3.86, 5.04, 18.93], [2.14, 6.89, 19.46], [-0.2, 3.78, 20.0], [-0.21, 1.25, 20.17], [-2.87, 4.34, 20.7], [1.16, 7.58, 21.22], [-1.17, 5.05, 21.55], [2.86, 6.87, 22.08], [0.19, 8.85, 22.54], [0.17, 6.3, 22.9], [-2.18, 4.31, 23.32], [-1.22, 2.55, 23.84], [-3.84, 5.0, 24.25], [2.29, 6.73, 24.77], [0.04, 3.54, 25.09], [0.02, 0.96, 25.99], [-2.62, 4.15, 26.07], [1.3, 7.55, 26.52], [-1.17, 4.99, 27.14], [2.6, 6.53, 27.58], [0.09, 8.51, 27.78], [0.78, 1.87, 46.43], [0.94, 4.57, 46.62], [-1.52, 2.09, 46.33], [3.61, 4.73, 46.11], [-4.2, 4.46, 43.97], [0.99, 2.09, 43.65], [3.48, 4.59, 43.7], [1.13, 4.77, 43.36], [3.43, 4.54, 41.18], [-1.47, 2.16, 40.92], [1.05, 4.69, 40.92], [1.19, 2.31, 40.66], [-1.58, 7.1, 38.44], [3.6, 4.72, 38.19], [1.08, 2.19, 38.19], [-1.3, 2.34, 37.93], [0.97, 2.08, 35.71], [1.12, 4.75, 35.45], [-1.41, 2.22, 35.45], [3.78, 4.9, 35.2], [-4.04, 4.69, 33.0], [1.21, 2.3, 32.75], [3.68, 4.81, 32.8], [1.35, 4.96, 32.39], [3.49, 4.75, 29.26], [-3.8, 4.93, 29.78], [-1.28, 7.43, 29.77], [1.51, 2.57, 30.26], [-1.74, 4.4, 46.43], [-1.58, 7.1, 46.62], [-4.04, 4.62, 46.33], [1.09, 7.26, 46.11], [-1.68, 1.93, 43.97], [-1.53, 4.62, 43.65], [0.96, 7.12, 43.7], [-1.39, 7.3, 43.36], [0.91, 7.07, 41.18], [-3.99, 4.69, 40.92], [-1.47, 7.22, 40.92], [-1.33, 4.84, 40.66], [0.94, 4.57, 38.44], [1.08, 7.25, 38.19], [-1.44, 4.72, 38.19], [-3.82, 4.87, 37.93], [-1.55, 4.61, 35.71], [-1.4, 7.28, 35.45], [-3.93, 4.75, 35.45], [1.26, 7.43, 35.2], [-1.47, 2.12, 33.01], [-1.35, 4.84, 32.71], [1.17, 7.34, 32.66], [-1.17, 7.57, 32.38], [1.05, 7.16, 30.36], [-1.3, 2.36, 29.76], [1.17, 4.78, 29.87], [-1.18, 5.09, 29.24]], "largest_force_eV_per_A": 0.075}, "notes_on_the_results": {"warnings": ["HfZrO₄'s bare levels, and so the dipole, are those of its partly filled plane, and may be far from a real surface's. So may the line-up, where the crystals hardly bond.", "In the slab of KLaO₂, the elements' potentials have shifted from the bulk's by amounts that differ by 0.27 eV, and their mean places its edges."]}, "run_times": ["structure search with the learned potential PET-MAD and D3 (152 atoms): 395 s on 16 vCPUs (AMD EPYC).", "r²SCAN+rVV10 potentials and edges of a bulk crystal in our DFT code, 2 runs (4 to 12 atoms): 4 to 9 s each on 16 vCPUs (AMD EPYC).", "HSE06 band edges of a bulk crystal in our DFT code, 2 runs (4 to 12 atoms): 6 to 15 s each on 16 vCPUs (AMD EPYC, Intel Xeon).", "r²SCAN+rVV10 relaxation of a slab in our DFT code, 5 runs (56 to 152 atoms): 31 to 844 s each on 16 vCPUs (AMD EPYC, Intel Xeon).", "r²SCAN+rVV10 single point of a slab in our DFT code, 5 runs (56 to 152 atoms): 41 to 267 s each on 16 vCPUs (AMD EPYC)."]}